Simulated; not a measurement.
{"material": "Pm-3m HoTl(110) on F-43m TiNiSn(110)", "family": "metals on semiconductors and insulators", "design": {"substrate": "TiNiSn", "film": "HoTl", "fit": 1}, "method": "One abrupt interface between two stoichiometric slabs in vacuum, at 0 K, with the film strained to the substrate. Indices are on the axes of each space group's standard setting. Each crystal was relaxed beforehand in r²SCAN+rVV10 in VASP. The learned potential PET-MAD ranked its faces and endings, and with D3 chose the arrangement, and but for magnetic metals and some other magnets set the film's thinning and inner displacements and each slab's far face, which DFT holds as they are. r²SCAN+rVV10 in our DFT code (PAW, 480 eV, dipole correction) relaxed up to 6 Å on each side of the interface, and the same atoms of each slab alone, for up to three pairs of endings. The values are those of the pair with the highest work of separation less the cost of its two cuts, which is the potential's less what the bare slabs gain in DFT. Band edges are those of the unstrained bulk crystals in HSE06, plus any spin–orbit shift from r²SCAN in VASP, lined up by the atoms' potentials in each slab's middle, and followed to the interface along any field there.", "check_against_measurements": {"summary": "The barriers were compared with published measurements on 249 pairs, whatever face was measured and with a pair's two barriers related by its measured gap, and were 0.45 eV off for electrons and 0.53 for holes (root mean square), with the largest misses on wide gaps. Their differences between two substrates under one metal beat predicting none, though for electrons only narrowly without the gaps of over 5 eV, but those between two metals on one substrate didn't: they were 0.44 eV off against 0.38, though 70% of those measured at 0.2 eV or more had the right sign. The works were compared with those of 62 pairs, mostly from liquid drops on ceramics or glass and then raised by 28% (the median by which the solid metals' calculated surface energies exceed their liquids' measured surface tensions), and were 0.76 J/m² too high on average, most of all on nitrides, SiC and diamond, and their differences were worse than predicting none (1.04 against 0.54 J/m²). The dipole is unchecked. Where two metals' barriers were calculated to differ by 0.65 eV or more, the measured difference was typically a third of that, so a ranking of metals is the calculation's, and may not hold in real contacts. The 25 electron barriers that were calculated at 0.6 eV or less, with 1.5 eV or more for holes, were 0.5 eV too low on average. About a fifth of the library was added after this comparison: most of its magnets, ordered alloys and semimetals, every crystal of over 24 atoms, and those with Pr, Nd or a noble gas. Eleven electron barriers with those metals, seven of them Cr's, were then 0.77 eV off, or 0.43 without Cr on BN, which was 2.2 eV too low. Three more were stopped unfinished.", "properties": {"electron barrier": {"bar": "missed, with an error in a change of substrate of 0.63 eV, against a bar of 0.40 and 1.31 for predicting no change", "least_change_taken_as_resolved": "0.65 eV"}, "hole barrier": {"bar": "missed, with an error in a change of substrate of 0.80 eV, against a bar of 0.40 and 1.71 for predicting no change", "least_change_taken_as_resolved": "0.8 eV"}}, "failed": {"a barrier's change between two metals on one substrate": "an error of 0.44 eV, against a bar of 0.40 and 0.38 for predicting no change", "work of separation": "an error in a change of 1.04 J/m², against a bar of 0.45 and 0.54 for predicting no change"}}, "known_limit": "Against measurements of liquid metals on crystals with a gap, this method's works of separation did worse than predicting no change. They are those of ideal, clean faces, and can be many times the measured ones, above all on diamond, SiC and nitrides. Where our DFT code holds a lanthanide's 4f shell in the core, it uses pslibrary's PAW files with an added f projector. That projector was set by agreement with VASP, so a repeat in VASP isn't wholly independent. Our DFT code often warns that a k-mesh, which is shifted off Γ, lacks the crystal's symmetry. For 107 bulk crystals with that warning, the HSE06 gaps were within 0.1 eV of VASP's. Its effect on the slabs is untested.", "warnings": ["The 4f electrons of Ho are held in the core, as for a trivalent atom, by pslibrary's PAW files with an added f projector that was set by agreement with VASP.", "Nothing tests how far the two crystals would react in time, or whether this interface could be grown. Other faces, endings or oxygen contents can give very different values."], "caution": "Some of these results are doubtful; see the notes after them.", "substrate": {"formula": "TiNiSn", "space_group": "F-43m", "lattice_lengths_A": [5.893, 5.893, 5.893], "face": "(110)", "cells_in_the_ending": 1, "outer_planes_before_relaxing": "TiNiSn, TiNiSn at 2.1 Å", "on_the_relaxed_bare_face": "each element's outermost atom lies at a depth of 0.0 Å for Sn, 0.3 Å for Ti and 0.3 Å for Ni", "hse06_gap_eV": 0.6, "r2scan_rvv10_gap_without_spin_orbit_coupling_eV": 0.54, "spin_orbit_coupling_included": true, "bare_ionisation_energy_eV": 4.87, "bare_electron_affinity_eV": 4.27}, "film": {"formula": "HoTl", "space_group": "Pm-3m", "lattice_lengths_A": [3.731, 3.731, 3.731], "face": "(110)", "cells_in_the_ending": 1, "outer_planes_before_relaxing": "HoTl, HoTl at 2.6 Å", "on_the_relaxed_bare_face": "each element's outermost atom lies at a depth of 0.0 Å for Tl and 0.1 Å for Ho", "note": "The lattice lengths are the unstrained crystal's, and the bare levels the strained film's.", "bare_work_function_eV": 3.9}, "fit": "4 cells of HoTl(110) on 3 of TiNiSn(110), with [001] along [1-1-2], in 73.7 Å² and 139 atoms; the film is strained by −3.3% and −3.3% in the plane and +3.5% along its normal", "values": {"electron_barrier_eV": 0.08, "hole_barrier_eV": 0.52, "work_of_separation_J_per_m2": 2.54, "shortest_distance_across_A": 2.57, "interface_dipole_eV": -0.45}, "standard_errors": {}, "definitions": {"electron_barrier_eV": "The substrate's conduction edge less the Fermi level.", "hole_barrier_eV": "The Fermi level less the substrate's valence edge.", "work_of_separation_J_per_m2": "The energy to part the interface into two relaxed slabs, with the film still strained.", "shortest_distance_across_A": "The shortest distance between an atom of the substrate and one of the film.", "interface_dipole_eV": "How far joining raises the film's levels against the substrate's, from where a common vacuum level puts them."}, "search": ["the learned potential PET-MAD, with D3's dispersion, relaxed 32 placings, and has a work of separation of 2.60 J/m² for this one", "TiNiSn ends, before relaxing and in one cell of its face, in TiNiSn, TiNiSn at 2.1 Å", "HoTl ends, before relaxing and in one cell of its face, in HoTl, HoTl at 2.6 Å", "the potential has no spin, and was given Y in place of Ho"], "other_endings": [], "bonding": "shortest distance across 2.57 Å (Ho–Ni, the film's atom first); contacts within 1.17 times their covalent radii and 0.7 Å of both atoms' shortest: Ho–Ni 6.8 per nm² at 2.57–3.39 Å, Tl–Ni 2.7 per nm² at 2.69–2.72 Å, Ho–Sn 5.4 per nm² at 3.04–3.20 Å, Tl–Ti 5.4 per nm² at 3.06–3.14 Å, Tl–Sn 4.1 per nm² at 3.11–3.21 Å, Ho–Ti 5.4 per nm² at 3.12–3.44 Å", "structure": {"cell_A": [[4.167, 5.893, 0.0], [-8.334, 5.893, 0.0], [0.0, 0.0, 48.0]], "symbols": "Ti Ni Sn Ti Ni Sn Ti Ni Sn Ti Ni Sn Ti Ni Sn Ti Ni Sn Ti Ni Sn Ti Ni Sn Ti Ni Sn Ti Ni Sn Ti Ni Sn Ti Ni Sn Ti Ni Sn Ti Ni Sn Ti Ni Sn Ti Ni Sn Ti Ni Sn Ti Ni Sn Ti Ni Sn Ti Ni Sn Ti Ni Sn Ti Ni Sn Ti Ni Sn Ti Ni Sn Ti Ni Sn Ti Ni Sn Ti Ni Sn Ti Ni Sn Ti Ni Sn Ti Ni Sn Ti Ni Sn Ti Ni Sn Ti Ni Sn Ho Tl Ho Tl Ho Tl Ho Tl Ho Tl Ho Tl Ho Tl Ho Tl Ho Tl Ho Tl Ho Tl Ho Tl Ho Tl Ho Tl Ho Tl Ho Tl Ho Tl Ho Tl Ho Tl Ho Tl", "substrate_atoms": 99, "positions_from_the_learned_potential_A": [[-4.17, 5.79, 6.91], [-2.08, 10.25, 6.9], [-4.17, 8.76, 6.63], [-2.08, 8.84, 8.82], [-4.17, 7.36, 8.85], [-2.08, 5.9, 8.89], [-4.17, 5.9, 10.95], [-2.08, 10.31, 10.94], [-4.17, 8.84, 10.92], [-2.08, 8.84, 13.01], [-4.17, 7.37, 13.01], [-2.08, 5.89, 13.01], [-4.17, 5.89, 15.09], [-2.08, 10.31, 15.09], [-4.17, 8.84, 15.09], [-2.08, 8.84, 17.18], [-4.17, 7.37, 17.18], [-2.08, 5.89, 17.18], [-4.17, 5.89, 19.26], [-2.08, 10.31, 19.26], [-4.17, 8.84, 19.26], [-2.08, 8.84, 21.34], [-4.17, 7.37, 21.34], [-2.08, 5.89, 21.34], [-4.18, 5.9, 23.41], [-6.25, 4.43, 23.43], [-4.16, 8.85, 23.43], [-2.03, 8.89, 25.55], [-4.16, 7.37, 25.49], [-2.07, 5.95, 25.39], [-4.09, 5.79, 27.5], [-6.28, 4.58, 27.72], [-4.1, 8.79, 27.57], [-4.17, 11.68, 6.91], [2.08, 4.35, 6.9], [0.0, 2.87, 6.63], [-6.25, 8.84, 8.82], [0.0, 1.46, 8.85], [-6.25, 5.9, 8.89], [0.0, 0.0, 10.95], [2.08, 4.42, 10.94], [-0.0, 2.95, 10.92], [2.08, 2.95, 13.01], [0.0, 1.47, 13.01], [-6.25, 5.89, 13.01], [0.0, 0.0, 15.09], [2.08, 4.42, 15.09], [0.0, 2.95, 15.09], [2.08, 2.95, 17.18], [0.0, 1.47, 17.18], [-6.25, 5.89, 17.18], [0.0, 0.0, 19.26], [2.08, 4.42, 19.26], [0.0, 2.95, 19.26], [2.08, 2.95, 21.34], [0.0, 1.47, 21.34], [-6.25, 5.89, 21.34], [4.16, 5.89, 23.43], [2.08, 4.41, 23.43], [-0.0, 2.95, 23.42], [-6.26, 8.83, 25.52], [-0.03, 1.44, 25.47], [-6.24, 5.9, 25.51], [-4.2, 11.73, 27.49], [2.11, 4.34, 27.62], [-0.07, 2.9, 27.55], [0.0, 5.79, 6.91], [-2.08, 4.35, 6.9], [0.0, 8.76, 6.63], [-2.08, 2.94, 8.82], [0.0, 7.36, 8.85], [2.08, 5.9, 8.89], [0.0, 5.9, 10.95], [-2.08, 4.42, 10.94], [-4.17, 2.95, 10.92], [-2.08, 2.95, 13.01], [-0.0, 7.37, 13.01], [2.08, 5.89, 13.01], [0.0, 5.89, 15.09], [-2.08, 4.42, 15.09], [-4.17, 2.95, 15.09], [-2.08, 2.95, 17.18], [-0.0, 7.37, 17.18], [2.08, 5.89, 17.18], [0.0, 5.89, 19.26], [-2.08, 4.42, 19.26], [-4.17, 2.95, 19.26], [-2.08, 2.95, 21.34], [-0.0, 7.37, 21.34], [2.08, 5.89, 21.34], [0.02, 5.9, 23.4], [-2.08, 4.41, 23.39], [-4.17, 2.96, 23.41], [-2.11, 2.96, 25.47], [0.01, 7.39, 25.5], [2.04, 5.87, 25.53], [-0.06, 5.83, 27.56], [-2.09, 4.47, 27.4], [0.03, 8.76, 27.71], [-4.03, 10.21, 41.29], [-5.07, 4.32, 41.37], [-1.95, 8.75, 38.48], [-7.16, 5.81, 38.51], [-4.04, 10.23, 35.73], [-5.08, 4.34, 35.73], [-2.08, 8.86, 32.98], [-7.13, 6.0, 32.84], [-4.08, 10.18, 30.3], [-5.19, 4.54, 30.2], [0.13, 7.27, 41.29], [-0.91, 1.37, 41.37], [2.22, 5.81, 38.48], [-2.99, 2.86, 38.51], [0.13, 7.28, 35.73], [-0.91, 1.39, 35.73], [2.26, 5.81, 33.01], [-3.02, 2.88, 33.1], [-0.09, 7.4, 30.55], [-1.08, 1.22, 30.04], [-6.12, 7.27, 41.29], [-2.99, 7.27, 41.37], [-4.03, 5.81, 38.48], [-5.07, 8.76, 38.51], [-6.12, 7.28, 35.73], [-2.99, 7.28, 35.73], [-4.02, 5.78, 32.84], [-5.18, 8.65, 32.9], [-6.34, 7.46, 29.54], [-3.1, 7.17, 30.02], [-1.95, 4.32, 41.29], [1.18, 4.32, 41.37], [0.13, 2.86, 38.48], [-0.91, 5.81, 38.51], [-1.95, 4.34, 35.73], [1.17, 4.34, 35.73], [0.06, 2.98, 32.79], [-0.96, 5.86, 33.1], [-1.97, 4.23, 29.99], [1.13, 4.62, 30.13]], "relaxed_positions_A": [[-4.17, 5.79, 6.91], [-2.08, 10.25, 6.9], [-4.17, 8.76, 6.63], [-2.08, 8.84, 8.82], [-4.17, 7.36, 8.85], [-2.08, 5.9, 8.89], [-4.17, 5.9, 10.95], [-2.08, 10.31, 10.94], [-4.17, 8.84, 10.92], [-2.08, 8.84, 13.01], [-4.17, 7.37, 13.01], [-2.08, 5.89, 13.01], [-4.17, 5.89, 15.09], [-2.08, 10.31, 15.09], [-4.17, 8.84, 15.09], [-2.08, 8.84, 17.18], [-4.17, 7.37, 17.18], [-2.08, 5.89, 17.18], [-4.17, 5.89, 19.26], [-2.08, 10.31, 19.26], [-4.17, 8.84, 19.26], [-2.08, 8.84, 21.34], [-4.17, 7.37, 21.34], [-2.08, 5.89, 21.34], [-4.18, 5.89, 23.42], [-6.25, 4.42, 23.44], [-4.16, 8.84, 23.44], [-2.03, 8.88, 25.55], [-4.16, 7.35, 25.5], [-2.07, 5.94, 25.41], [-4.1, 5.75, 27.5], [-6.28, 4.58, 27.71], [-4.09, 8.77, 27.56], [-4.17, 11.68, 6.91], [2.08, 4.35, 6.9], [0.0, 2.87, 6.63], [-6.25, 8.84, 8.82], [0.0, 1.46, 8.85], [-6.25, 5.9, 8.89], [0.0, 0.0, 10.95], [2.08, 4.42, 10.94], [-0.0, 2.95, 10.92], [2.08, 2.95, 13.01], [0.0, 1.47, 13.01], [-6.25, 5.89, 13.01], [0.0, 0.0, 15.09], [2.08, 4.42, 15.09], [0.0, 2.95, 15.09], [2.08, 2.95, 17.18], [0.0, 1.47, 17.18], [-6.25, 5.89, 17.18], [0.0, 0.0, 19.26], [2.08, 4.42, 19.26], [0.0, 2.95, 19.26], [2.08, 2.95, 21.34], [0.0, 1.47, 21.34], [-6.25, 5.89, 21.34], [4.15, 5.88, 23.43], [2.08, 4.41, 23.44], [-0.0, 2.94, 23.42], [-6.27, 8.81, 25.52], [-0.04, 1.42, 25.47], [-6.25, 5.9, 25.52], [-4.22, 11.72, 27.52], [2.11, 4.32, 27.64], [-0.07, 2.9, 27.53], [0.0, 5.79, 6.91], [-2.08, 4.35, 6.9], [0.0, 8.76, 6.63], [-2.08, 2.94, 8.82], [0.0, 7.36, 8.85], [2.08, 5.9, 8.89], [0.0, 5.9, 10.95], [-2.08, 4.42, 10.94], [-4.17, 2.95, 10.92], [-2.08, 2.95, 13.01], [0.0, 7.37, 13.01], [2.08, 5.89, 13.01], [0.0, 5.89, 15.09], [-2.08, 4.42, 15.09], [-4.17, 2.95, 15.09], [-2.08, 2.95, 17.18], [0.0, 7.37, 17.18], [2.08, 5.89, 17.18], [0.0, 5.89, 19.26], [-2.08, 4.42, 19.26], [-4.17, 2.95, 19.26], [-2.08, 2.95, 21.34], [0.0, 7.37, 21.34], [2.08, 5.89, 21.34], [0.01, 5.89, 23.42], [-2.09, 4.41, 23.39], [-4.18, 2.95, 23.41], [-2.12, 2.94, 25.46], [0.0, 7.38, 25.52], [2.03, 5.85, 25.55], [-0.08, 5.81, 27.59], [-2.1, 4.45, 27.4], [0.04, 8.73, 27.73], [-4.02, 10.27, 41.26], [-5.06, 4.38, 41.35], [-1.94, 8.81, 38.45], [-7.15, 5.87, 38.49], [-4.03, 10.29, 35.7], [-5.07, 4.39, 35.7], [-2.06, 8.93, 32.92], [-7.11, 6.04, 32.8], [-4.08, 10.2, 30.25], [-5.18, 4.57, 30.21], [0.14, 7.32, 41.26], [-0.9, 1.43, 41.35], [2.23, 5.86, 38.45], [-2.98, 2.92, 38.49], [0.14, 7.34, 35.7], [-0.9, 1.45, 35.7], [2.29, 5.85, 33.01], [-2.99, 2.95, 33.08], [-0.02, 7.42, 30.6], [-0.97, 1.28, 30.16], [-6.11, 7.32, 41.26], [-2.98, 7.32, 41.35], [-4.02, 5.86, 38.45], [-5.06, 8.81, 38.49], [-6.11, 7.34, 35.7], [-2.98, 7.34, 35.7], [-4.02, 5.87, 32.82], [-5.17, 8.71, 32.85], [-6.33, 7.49, 29.46], [-3.04, 7.17, 30.02], [-1.94, 4.38, 41.26], [1.19, 4.38, 41.35], [0.14, 2.92, 38.45], [-0.9, 5.87, 38.49], [-1.94, 4.39, 35.7], [1.18, 4.39, 35.7], [0.09, 3.04, 32.77], [-0.98, 5.9, 33.09], [-1.93, 4.25, 29.96], [1.18, 4.69, 30.14]], "largest_force_eV_per_A": 0.018}, "notes_on_the_results": {"warnings": ["Alone, the slab of TiNiSn has states deep in its gap, as a face that isn't fully reconstructed does. Its bare levels, the dipole and the work may therefore be far from a real surface's, and so may the line-up where the crystals hardly bond."]}, "run_times": ["structure search with the learned potential PET-MAD and D3 (139 atoms): 157 s on 16 vCPUs (Intel Xeon).", "r²SCAN+rVV10 potentials and edges of a bulk crystal in our DFT code (3 atoms): 7 s on 16 vCPUs (AMD EPYC).", "HSE06 band edges of a bulk crystal in our DFT code (3 atoms): 9 s on 16 vCPUs (Intel Xeon).", "r²SCAN+rVV10 relaxation of a slab in our DFT code, 3 runs (40 to 139 atoms): 83 to 456 s each on 16 vCPUs (AMD EPYC, Intel Xeon).", "r²SCAN+rVV10 single point of a slab in our DFT code (139 atoms): 825 s on 60 vCPUs (Intel Xeon).", "r²SCAN+rVV10 single point of a slab in our DFT code, 2 runs (40 to 99 atoms): 64 to 329 s each on 16 vCPUs (AMD EPYC)."]}